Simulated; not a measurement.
{"material": "R-3c IrF₃(10-11) on Fm-3m SrSe(100)", "family": "junctions of semiconductors and insulators", "design": {"substrate": "SrSe", "film": "IrF3", "fit": 1}, "method": "One abrupt interface between two stoichiometric slabs in vacuum, at 0 K, with the film strained to the substrate. Indices are on the axes of each space group's standard setting. Each crystal was relaxed beforehand in r²SCAN+rVV10 in VASP. The learned potential PET-MAD ranked its faces and endings, and with D3 chose the arrangement, and but for magnetic metals and some other magnets set the film's thinning and inner displacements and each slab's far face, which DFT holds as they are. r²SCAN+rVV10 in our DFT code (PAW, 480 eV, dipole correction) relaxed up to 6 Å on each side of the interface, and the same atoms of each slab alone, for up to three pairs of endings. The values are those of the pair with the highest work of separation less the cost of its two cuts, which is the potential's less what the bare slabs gain in DFT. Band edges are those of the unstrained bulk crystals in HSE06, plus any spin–orbit shift from r²SCAN in VASP, lined up by the atoms' potentials in each slab's middle, and followed to the interface along any field there.", "check_against_measurements": {"summary": "The valence offsets were compared with published measurements on 103 pairs, whatever face was measured, and the conduction offsets on 40, many of them derived from measured gaps. They were 0.91 and 0.93 eV off (root mean square). Half of the valence offsets were within 0.38 eV, but 19 missed by over 1 eV, and the worst by 3.9 eV. Sorted afterwards, those with a face that is said to be made neutral by a partly filled plane, or with a warning of a field, did no better than predicting no change, and those with a gap of over 6 eV were about 1.2 eV off. The work and the dipole are unchecked. About a fifth of the library was added after this comparison: most of its magnets, ordered alloys and semimetals, every crystal of over 24 atoms, and those with Pr, Nd or a noble gas.", "properties": {"valence offset": {"bar": "missed, with a mean error in a change of 0.92 eV, against a bar of 0.35 and 1.76 for predicting no change", "least_change_taken_as_resolved": "0.95 eV"}, "conduction offset": {"bar": "missed, with a mean error in a change of 0.70 eV, against a bar of 0.35 and 1.42 for predicting no change", "least_change_taken_as_resolved": "0.95 eV"}}}, "known_limit": "Our DFT code often warns that a k-mesh, which is shifted off Γ, lacks the crystal's symmetry. For 107 bulk crystals with that warning, the HSE06 gaps were within 0.1 eV of VASP's. Its effect on the slabs is untested.", "warnings": ["Nothing tests how far the two crystals would react in time, or whether this interface could be grown. Other faces, endings or oxygen contents can give very different values."], "caution": "Some of these results are doubtful; see the notes after them.", "substrate": {"formula": "SrSe", "space_group": "Fm-3m", "lattice_lengths_A": [6.251, 6.251, 6.251], "face": "(100)", "cells_in_the_ending": 1, "outer_planes_before_relaxing": "SrSe, SrSe at 3.1 Å", "on_the_relaxed_bare_face": "each element's outermost atom lies at a depth of 0.0 Å for Se and 0.1 Å for Sr", "hse06_gap_eV": 2.94, "r2scan_rvv10_gap_without_spin_orbit_coupling_eV": 2.6, "spin_orbit_coupling_included": true, "bare_ionisation_energy_eV": 4.91, "bare_electron_affinity_eV": 1.97}, "film": {"formula": "IrF3", "space_group": "R-3c", "lattice_lengths_A": [4.888, 4.888, 13.604], "face": "(10-11)", "cells_in_the_ending": 2, "outer_planes_before_relaxing": "IrF₂, F₂ at 1.0 Å, Ir₂F₂ at 1.9 Å, F₂ at 2.3 Å", "on_the_relaxed_bare_face": "each element's outermost atom lies at a depth of 0.0 Å for F and 1.5 Å for Ir", "note": "The lattice lengths are the unstrained crystal's, and the bare levels the strained film's.", "hse06_gap_eV": 3.23, "r2scan_rvv10_gap_without_spin_orbit_coupling_eV": 1.74, "spin_orbit_coupling_included": true, "bare_ionisation_energy_eV": 8.14, "bare_electron_affinity_eV": 4.91}, "fit": "4 cells of IrF₃(10-11) on 5 of SrSe(100), with [1-210] along [01-3], in 97.7 Å² and 204 atoms; the film is strained by +4.1% and +1.1% in the plane and −2.9% along its normal", "values": {"valence_offset_eV": -0.63, "conduction_offset_eV": -0.34, "work_of_separation_J_per_m2": 1.64, "shortest_distance_across_A": 2.31, "interface_dipole_eV": 2.6, "alignment": "staggered (type II), with the lower conduction edge in IrF₃ and the higher valence edge in SrSe"}, "standard_errors": {}, "definitions": {"valence_offset_eV": "The film's valence edge less the substrate's.", "conduction_offset_eV": "The film's conduction edge less the substrate's.", "work_of_separation_J_per_m2": "The energy to part the interface into two relaxed slabs, with the film still strained.", "shortest_distance_across_A": "The shortest distance between an atom of the substrate and one of the film.", "interface_dipole_eV": "How far joining raises the film's levels against the substrate's, from where a common vacuum level puts them."}, "search": ["the learned potential PET-MAD, with D3's dispersion, relaxed 32 placings, and has a work of separation of 1.60 J/m² for this one", "SrSe ends, before relaxing and in one cell of its face, in SrSe, SrSe at 3.1 Å", "IrF₃(10-11) is made neutral by a partly filled outer plane, and ends, before relaxing and in 2 cells of its face, in IrF₂, F₂ at 1.0 Å, Ir₂F₂ at 1.9 Å, F₂ at 2.3 Å"], "other_endings": [], "bonding": "shortest distance across 2.31 Å (Ir–Se, the film's atom first); contacts within 1.17 times their covalent radii and 0.7 Å of both atoms' shortest: Ir–Se 4.1 per nm² at 2.31–2.37 Å, F–Sr 16.4 per nm² at 2.35–2.93 Å, Ir–Sr 1.0 per nm² at 2.96 Å", "structure": {"cell_A": [[4.42, 8.84, 0.0], [-8.84, 4.42, 0.0], [0.0, 0.0, 50.4]], "symbols": "Sr Se Sr Se Sr Se Sr Se Sr Se Sr Se Sr Se Sr Se Sr Se Sr Se Sr Se Sr Se Sr Se Sr Se Sr Se Sr Se Sr Se Sr Se Sr Se Sr Se Sr Se Sr Se Sr Se Sr Se Sr Se Sr Se Sr Se Sr Se Sr Se Sr Se Ir F F F F F F Ir Ir F F F F F F Ir Ir F F F F F F Ir Ir F F F F F F Ir Ir F F F F F F Ir Ir F F F F F F Ir Ir F F F F F F Ir Ir F F F F F F Ir Ir F F F F F F Ir Ir F F F F F F Ir Ir F F F F F F Ir Ir F F F F F F Ir Ir F F F F F F Ir Ir F F F F F F Ir Ir F F F F F F Ir Ir F F F F F F Ir Ir F F F F F F Ir Ir F F F F F F Ir", "substrate_atoms": 60, "positions_from_the_learned_potential_A": [[-2.21, 6.63, 7.71], [-4.42, 4.42, 7.63], [-4.42, 4.43, 10.75], [-2.21, 6.63, 10.77], [-2.21, 6.63, 13.88], [-4.42, 4.42, 13.88], [-4.42, 4.42, 17.01], [-2.21, 6.63, 17.01], [-2.2, 6.67, 20.18], [-4.42, 4.46, 20.01], [-3.59, 4.98, 24.71], [-1.75, 6.84, 23.09], [-2.21, 11.05, 7.71], [-4.42, 8.84, 7.63], [-4.42, 8.85, 10.75], [-2.21, 11.05, 10.77], [-2.21, 11.05, 13.88], [-4.42, 8.84, 13.88], [-4.42, 8.84, 17.01], [-2.21, 11.05, 17.01], [-2.16, 11.09, 20.19], [-4.39, 8.88, 20.18], [-3.04, 9.32, 24.36], [-6.46, 3.33, 23.17], [-6.63, 6.63, 7.71], [0.0, 0.0, 7.63], [-8.84, 4.43, 10.75], [-6.63, 6.63, 10.77], [-6.63, 6.63, 13.88], [0.0, 0.0, 13.88], [0.0, 0.0, 17.01], [-6.63, 6.63, 17.01], [-6.56, 6.59, 20.22], [4.34, 8.81, 20.16], [3.69, 8.66, 23.24], [-6.38, 6.61, 23.59], [2.21, 6.63, 7.71], [0.0, 4.42, 7.63], [0.0, 4.43, 10.75], [2.21, 6.63, 10.77], [2.21, 6.63, 13.88], [0.0, 4.42, 13.88], [0.0, 4.42, 17.01], [2.21, 6.63, 17.01], [2.14, 6.56, 20.11], [0.04, 4.33, 20.1], [-0.03, 4.42, 23.31], [-5.96, 10.06, 23.13], [-2.21, 2.21, 7.71], [0.0, 8.84, 7.63], [0.0, 8.85, 10.75], [-2.21, 2.21, 10.77], [-2.21, 2.21, 13.88], [0.0, 8.84, 13.88], [0.0, 8.84, 17.01], [-2.21, 2.21, 17.01], [-2.3, 2.23, 20.12], [0.02, 8.85, 20.02], [0.77, 9.85, 25.44], [-2.32, 2.39, 23.09], [-5.42, 5.3, 41.83], [-2.68, 7.89, 42.44], [0.9, 2.95, 42.77], [-4.97, 9.32, 42.7], [-1.07, 5.36, 42.27], [-3.57, 5.38, 41.24], [1.67, 5.49, 41.44], [-7.7, 6.24, 41.3], [-1.96, 6.52, 41.07], [-5.71, 7.23, 40.94], [-0.21, 7.48, 40.85], [-2.93, 7.76, 39.8], [0.4, 3.24, 40.12], [-5.19, 9.65, 39.5], [-1.47, 5.33, 39.53], [-4.8, 7.73, 39.1], [-1.4, 3.34, 39.15], [-4.51, 5.76, 38.81], [0.99, 5.78, 38.81], [-6.59, 7.69, 38.18], [-0.94, 7.76, 38.14], [-3.77, 8.14, 37.41], [-0.46, 3.72, 37.41], [1.28, 4.7, 37.14], [-4.25, 4.7, 37.14], [-5.83, 10.11, 36.87], [-2.52, 5.69, 36.87], [-5.27, 6.13, 36.15], [0.25, 6.13, 36.15], [1.55, 3.65, 35.45], [-1.76, 8.07, 35.45], [-7.04, 6.1, 35.18], [-1.51, 6.1, 35.18], [-4.58, 8.54, 34.9], [-1.26, 4.12, 34.9], [2.25, 6.07, 34.19], [-3.28, 6.07, 34.19], [-6.05, 6.52, 33.49], [-0.52, 6.52, 33.49], [-1.0, 3.08, 33.21], [-4.31, 7.5, 33.21], [0.73, 4.07, 32.94], [-2.58, 8.49, 32.94], [-5.34, 8.93, 32.23], [-2.02, 4.51, 32.23], [1.49, 6.45, 31.53], [-4.04, 6.45, 31.53], [1.73, 4.47, 31.25], [-3.79, 4.47, 31.25], [-6.85, 6.92, 30.98], [-1.33, 6.92, 30.98], [-0.02, 4.41, 30.27], [-3.34, 8.87, 30.27], [-6.1, 9.29, 29.57], [-2.79, 4.88, 29.58], [-1.06, 5.83, 29.26], [-6.59, 5.85, 29.32], [0.76, 6.64, 28.77], [-4.9, 6.9, 29.17], [1.24, 2.85, 28.31], [-2.11, 7.24, 28.3], [-0.94, 4.74, 27.6], [-4.08, 9.21, 27.58], [-0.45, 2.81, 27.21], [-3.94, 7.18, 27.44], [2.32, 5.44, 26.47], [-3.72, 5.26, 27.07], [0.2, 7.45, 25.93], [-5.7, 7.21, 26.5], [0.24, 3.6, 25.56], [-3.04, 7.35, 25.72], [-6.06, 8.5, 24.91], [-3.21, 9.72, 41.83], [-4.89, 3.47, 42.44], [3.11, 7.37, 42.77], [-7.19, 4.9, 42.7], [1.14, 9.78, 42.27], [-1.36, 9.8, 41.24], [-0.54, 1.07, 41.44], [-5.49, 10.66, 41.3], [-4.17, 2.1, 41.07], [-3.5, 11.65, 40.94], [-2.42, 3.06, 40.85], [-5.14, 3.34, 39.8], [2.61, 7.66, 40.12], [-7.4, 5.23, 39.5], [0.74, 9.75, 39.53], [-2.59, 12.15, 39.1], [0.81, 7.76, 39.15], [-2.3, 10.18, 38.81], [-1.22, 1.36, 38.81], [-4.38, 12.11, 38.18], [-3.15, 3.33, 38.14], [-5.98, 3.72, 37.41], [1.75, 8.14, 37.41], [3.49, 9.12, 37.14], [-2.04, 9.12, 37.14], [-8.04, 5.69, 36.87], [-0.31, 10.11, 36.87], [-3.06, 10.55, 36.15], [-1.96, 1.71, 36.15], [3.76, 8.07, 35.45], [-3.97, 3.65, 35.45], [-4.83, 10.52, 35.18], [0.7, 10.52, 35.18], [-6.79, 4.12, 34.9], [0.95, 8.54, 34.9], [0.04, 1.64, 34.19], [-1.06, 10.49, 34.19], [-3.84, 10.94, 33.49], [-2.73, 2.1, 33.49], [1.21, 7.5, 33.21], [-2.1, 11.92, 33.21], [2.94, 8.49, 32.94], [-4.79, 4.07, 32.94], [-7.55, 4.51, 32.23], [0.19, 8.93, 32.23], [-0.72, 2.03, 31.53], [-1.83, 10.87, 31.53], [3.94, 8.89, 31.25], [-1.58, 8.89, 31.25], [-4.64, 11.34, 30.98], [-3.54, 2.5, 30.98], [2.18, 8.85, 30.3], [-5.57, 4.43, 30.34], [-8.33, 4.85, 29.55], [-0.6, 9.29, 29.55], [1.16, 10.25, 29.31], [-4.38, 10.28, 29.26], [-1.44, 2.2, 28.94], [-2.68, 11.27, 28.88], [3.47, 7.28, 28.26], [-4.35, 2.75, 28.25], [1.37, 9.16, 27.64], [-6.22, 4.75, 27.7], [1.79, 7.24, 27.1], [-1.65, 11.63, 27.17], [0.34, 1.12, 26.42], [-1.53, 9.81, 26.27], [-2.15, 2.74, 26.19], [-3.28, 11.88, 25.99], [2.66, 8.11, 25.47], [-4.79, 3.13, 25.69], [-7.21, 4.82, 24.85]], "relaxed_positions_A": [[-2.21, 6.63, 7.71], [-4.42, 4.42, 7.63], [-4.42, 4.43, 10.75], [-2.21, 6.63, 10.77], [-2.21, 6.63, 13.88], [-4.42, 4.42, 13.88], [-4.42, 4.42, 17.01], [-2.21, 6.63, 17.01], [-2.21, 6.67, 20.21], [-4.43, 4.49, 20.07], [-3.45, 4.88, 24.81], [-1.63, 7.01, 23.14], [-2.21, 11.05, 7.71], [-4.42, 8.84, 7.63], [-4.42, 8.85, 10.75], [-2.21, 11.05, 10.77], [-2.21, 11.05, 13.88], [-4.42, 8.84, 13.88], [-4.42, 8.84, 17.01], [-2.21, 11.05, 17.01], [-2.15, 11.1, 20.18], [-4.44, 8.89, 20.22], [-3.09, 9.4, 24.76], [-6.5, 3.2, 23.25], [-6.63, 6.63, 7.71], [0.0, 0.0, 7.63], [-8.84, 4.43, 10.75], [-6.63, 6.63, 10.77], [-6.63, 6.63, 13.88], [0.0, 0.0, 13.88], [0.0, 0.0, 17.01], [-6.63, 6.63, 17.01], [-6.61, 6.59, 20.13], [4.35, 8.81, 20.2], [3.72, 8.63, 23.24], [-6.46, 6.55, 23.55], [2.21, 6.63, 7.71], [0.0, 4.42, 7.63], [0.0, 4.43, 10.75], [2.21, 6.63, 10.77], [2.21, 6.63, 13.88], [0.0, 4.42, 13.88], [0.0, 4.42, 17.01], [2.21, 6.63, 17.01], [2.12, 6.61, 20.03], [0.03, 4.37, 20.14], [-0.02, 4.5, 23.26], [-5.86, 9.91, 23.03], [-2.21, 2.21, 7.71], [0.0, 8.84, 7.63], [0.0, 8.85, 10.75], [-2.21, 2.21, 10.77], [-2.21, 2.21, 13.88], [0.0, 8.84, 13.88], [0.0, 8.84, 17.01], [-2.21, 2.21, 17.01], [-2.3, 2.25, 20.11], [0.01, 8.86, 20.06], [0.76, 9.75, 25.34], [-2.23, 2.39, 23.11], [-5.41, 5.29, 41.77], [-2.68, 7.88, 42.39], [0.9, 2.94, 42.72], [-4.97, 9.31, 42.65], [-1.06, 5.36, 42.21], [-3.56, 5.37, 41.19], [1.67, 5.48, 41.39], [-7.69, 6.23, 41.24], [-1.95, 6.51, 41.01], [-5.7, 7.22, 40.88], [-0.21, 7.47, 40.8], [-2.93, 7.76, 39.74], [0.4, 3.23, 40.06], [-5.18, 9.64, 39.45], [-1.46, 5.32, 39.47], [-4.79, 7.72, 39.05], [-1.39, 3.34, 39.1], [-4.51, 5.75, 38.76], [1.0, 5.78, 38.75], [-6.59, 7.68, 38.12], [-0.93, 7.75, 38.09], [-3.77, 8.14, 37.36], [-0.45, 3.72, 37.36], [1.29, 4.69, 37.09], [-4.24, 4.69, 37.09], [-5.83, 10.1, 36.82], [-2.51, 5.68, 36.82], [-5.27, 6.13, 36.1], [0.26, 6.13, 36.1], [1.56, 3.65, 35.4], [-1.76, 8.07, 35.4], [-7.03, 6.09, 35.12], [-1.51, 6.09, 35.12], [-4.57, 8.54, 34.85], [-1.26, 4.12, 34.85], [2.26, 6.06, 34.14], [-3.27, 6.06, 34.14], [-6.04, 6.51, 33.43], [-0.52, 6.51, 33.43], [-0.99, 3.07, 33.16], [-4.31, 7.49, 33.16], [0.74, 4.06, 32.89], [-2.58, 8.48, 32.89], [-5.33, 8.92, 32.17], [-2.02, 4.5, 32.17], [1.49, 6.44, 31.47], [-4.03, 6.44, 31.47], [1.74, 4.47, 31.2], [-3.78, 4.47, 31.2], [-6.85, 6.91, 30.92], [-1.32, 6.91, 30.92], [-0.02, 4.42, 30.22], [-3.34, 8.86, 30.23], [-6.1, 9.31, 29.5], [-2.78, 4.91, 29.54], [-1.04, 5.84, 29.21], [-6.6, 5.85, 29.27], [0.78, 6.67, 28.75], [-4.92, 6.91, 29.14], [1.23, 2.88, 28.28], [-2.11, 7.25, 28.25], [-0.95, 4.74, 27.56], [-4.04, 9.22, 27.53], [-0.46, 2.81, 27.16], [-3.95, 7.16, 27.42], [2.31, 5.39, 26.44], [-3.77, 5.24, 27.11], [0.22, 7.37, 25.93], [-5.72, 7.15, 26.48], [0.33, 3.59, 25.54], [-3.0, 7.23, 25.68], [-6.12, 8.46, 24.85], [-3.2, 9.71, 41.77], [-4.89, 3.46, 42.39], [3.11, 7.36, 42.72], [-7.18, 4.89, 42.65], [1.15, 9.78, 42.21], [-1.35, 9.79, 41.19], [-0.54, 1.06, 41.39], [-5.48, 10.65, 41.24], [-4.16, 2.09, 41.01], [-3.49, 11.64, 40.88], [-2.42, 3.05, 40.8], [-5.14, 3.34, 39.74], [2.61, 7.65, 40.06], [-7.39, 5.22, 39.45], [0.75, 9.74, 39.47], [-2.58, 12.14, 39.05], [0.82, 7.76, 39.1], [-2.3, 10.17, 38.76], [-1.21, 1.36, 38.75], [-4.38, 12.1, 38.12], [-3.14, 3.33, 38.09], [-5.98, 3.72, 37.36], [1.76, 8.14, 37.36], [3.5, 9.12, 37.09], [-2.03, 9.12, 37.09], [-8.04, 5.68, 36.82], [-0.3, 10.1, 36.82], [-3.06, 10.55, 36.1], [-1.95, 1.71, 36.1], [3.77, 8.07, 35.4], [-3.97, 3.65, 35.4], [-4.82, 10.51, 35.12], [0.7, 10.51, 35.12], [-6.78, 4.12, 34.85], [0.95, 8.54, 34.85], [0.05, 1.64, 34.14], [-1.06, 10.48, 34.14], [-3.83, 10.93, 33.43], [-2.73, 2.09, 33.43], [1.22, 7.49, 33.16], [-2.1, 11.91, 33.16], [2.95, 8.48, 32.89], [-4.79, 4.06, 32.89], [-7.54, 4.5, 32.17], [0.19, 8.92, 32.17], [-0.72, 2.02, 31.47], [-1.82, 10.86, 31.47], [3.95, 8.89, 31.2], [-1.57, 8.89, 31.2], [-4.64, 11.33, 30.92], [-3.53, 2.49, 30.92], [2.2, 8.81, 30.23], [-5.56, 4.42, 30.25], [-8.32, 4.83, 29.48], [-0.57, 9.31, 29.51], [1.19, 10.25, 29.26], [-4.36, 10.29, 29.22], [-1.43, 2.26, 28.89], [-2.65, 11.3, 28.91], [3.5, 7.28, 28.19], [-4.3, 2.82, 28.31], [1.45, 9.16, 27.58], [-6.27, 4.75, 27.62], [1.81, 7.22, 27.06], [-1.59, 11.63, 27.24], [0.27, 1.08, 26.42], [-1.41, 9.75, 26.54], [-2.19, 2.82, 26.18], [-3.22, 11.79, 26.06], [2.68, 8.03, 25.41], [-4.76, 3.06, 25.7], [-7.15, 4.79, 24.89]], "largest_force_eV_per_A": 0.067}, "notes_on_the_results": {"warnings": ["The slab of IrF₃ carries a field, by which its levels are put 0.13 eV higher at the interface than in its middle. The values are less sure for that.", "Alone, the slab of IrF₃ has states deep in its gap, as a face that isn't fully reconstructed does. Its bare levels, the dipole and the work may therefore be far from a real surface's, and so may the line-up where the crystals hardly bond.", "The joined cell has next to no gap in r²SCAN, so the offsets depend on how the states there are filled.", "The joined cell has rearranged, moving an atom of Sr in SrSe by 2.4 Å and an atom of Ir in IrF₃ by 1.8 Å, and another search could end elsewhere.", "The crystals have begun to react or mix, and the values include that. These atoms have lost at least half of their shortest bonds to their own crystal, and are bonded to the other: 1 Sr of SrSe (from Se to F).", "Alone, the slab of IrF₃ has rearranged, moving an atom of Ir by 1.9 Å. Its bare levels are that slab's, and the work is measured against it."]}, "run_times": ["structure search with the learned potential PET-MAD and D3 (204 atoms): 752 s on 16 vCPUs (AMD EPYC).", "r²SCAN+rVV10 potentials and edges of a bulk crystal in our DFT code, 2 runs (2 to 8 atoms): 5 to 7 s each on 16 vCPUs (AMD EPYC, Intel Xeon).", "HSE06 band edges of a bulk crystal in our DFT code, 2 runs (2 to 8 atoms): 6 to 9 s each on 16 vCPUs (AMD EPYC).", "r²SCAN+rVV10 relaxation of a slab in our DFT code, 3 runs (60 to 204 atoms): 29 to 531 s each on 16 vCPUs (AMD EPYC).", "r²SCAN+rVV10 single point of a slab in our DFT code, 3 runs (60 to 204 atoms): 23 to 193 s each on 16 vCPUs (AMD EPYC)."]}